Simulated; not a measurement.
{"series": "Competing phases: perovskite SrTiO₃ with 2 Na for Sr and 2 M for Ti in 8 formula units, with its cations in a quasi-random order, stress-free", "what_changes": "M", "about": "These values are gathered from the members' own records, and the series may have further members that aren't given here. A pair of members is compared in the methods that have both. The methods disagree on it if two put it in opposite orders, each by more than any stated margin, and it's otherwise too close to tell if one is within that margin. Signs are counted likewise. A percentage is null where the mean size is within the margin. Agreement between methods doesn't show that they're right.", "quantities": [{"quantity": "its energy over the compounds into which it could split, in meV per formula unit", "methods_and_checks": ["DFT in VASP at 0 K, in small ordered cells, from structures that the learned potential PET-MAD proposed. Each functional has its own relaxations, but for HSE06, which is on the r²SCAN+rVV10 structures. For such cells it has no check against measurements. A doped cell is one arrangement in one shape of cell, either of which can decide the sign of a change."], "members": [{"member": "Nb", "note": "As the cell repeats, its added Na and Nb atoms form endless rows of sites under 4 Å apart.", "r²SCAN+rVV10": 61.9, "PBEsol": 38.2, "LDA": 49.0, "HSE06": 48.3}, {"member": "Ta", "note": "As the cell repeats, its added Na and Ta atoms form endless rows of sites under 4 Å apart.", "r²SCAN+rVV10": 66.8, "PBEsol": 43.8, "LDA": 58.8, "HSE06": 48.1}], "agreement": {"margin": 1.5, "all methods": {"on_each_member's_sign": {"agree": 2, "disagree": 0}, "on_each_pair's_order": {"agree": 0, "disagree": 0, "too_close_to_tell": 1}}, "PBEsol against r²SCAN+rVV10": {"on_each_member's_sign": {"agree": 2, "disagree": 0}, "on_each_pair's_order": {"agree": 1, "disagree": 0}, "mean_difference": -23.3, "mean_absolute_difference_as_percent_of_the_mean_size": 36.3, "mean_absolute_difference_in_changes_between_members_as_percent_of_their_mean_size": 14.3}, "LDA against r²SCAN+rVV10": {"on_each_member's_sign": {"agree": 2, "disagree": 0}, "on_each_pair's_order": {"agree": 1, "disagree": 0}, "mean_difference": -10.4, "mean_absolute_difference_as_percent_of_the_mean_size": 16.2, "mean_absolute_difference_in_changes_between_members_as_percent_of_their_mean_size": 100.0}, "HSE06 against r²SCAN+rVV10": {"on_each_member's_sign": {"agree": 2, "disagree": 0}, "on_each_pair's_order": {"agree": 0, "disagree": 0, "too_close_to_tell": 1}, "mean_difference": -16.1, "mean_absolute_difference_as_percent_of_the_mean_size": 25.1, "mean_absolute_difference_in_changes_between_members_as_percent_of_their_mean_size": 104.1}}}]}